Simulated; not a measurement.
{"reaction": "WBr5 + CH3CH(CH3)OH → W(CH3CH(CH3)O)Br4 + HBr", "what": "Protolysis in the gas: the CH3CH(CH3)O of CH3CH(CH3)OH takes the place of Br on W, and that leaves with its H.", "abbreviations": {"CH3CH(CH3)O": "isopropoxide"}, "about": "One reaction of two uncharged molecules in the gas. The first is a precursor for atomic layer or chemical vapour deposition, a fragment of one or the product of its earlier exchanges, and the other a co-reactant, etchant, by-product or radical that it may meet. Such reactions run where doses overlap, and are only analogues of those on a surface. The reaction was listed by rule, so the same pair may react faster in another way, and its molecules may never have been made. Each is taken as a monomer, though some, such as BH3 and many of Al's, dimerise. Formulas show which atoms are joined, and no multiple bonds.", "method": {"program": "PySCF 2.15.1, in Gaussian basis sets with density fitting. Elements beyond Kr have scalar-relativistic core potentials, and lighter ones no relativity.", "search": "The learned potential OrbMol-v2 searched each molecule's shapes, conformers and spins. It sought the path from random guesses with the bonds half made, and by drawing the free molecules together, and followed each saddle down on both sides. Isomers of one complex are taken to interconvert freely.", "structures": "The lowest few forms of each molecule and the lowest path's saddles were relaxed in ωB97X-D3(BJ), in def2-TZVP with def2-SVP on C and H. So were that path's intermediates, and the reactants' complex and the deepest one where the potential binds them by over 34 kJ/mol, in one whole spin. That functional also gave the harmonic vibrations (by finite differences), the dipoles, the Mayer bond orders and the Hirshfeld charges, whose free atoms are spherical, spin-restricted Hartree–Fock ones.", "energies": "Single points on those structures in def2-TZVPD, with no counterpoise correction. ωB97M-V is the main method, and each molecule has the spin that is lowest in it. Open shells are unrestricted, and so is a singlet saddle, pair's complex or molecule with a partly filled d shell, where ωB97X-D3(BJ) finds that lower. Those states were tested for stability only in that functional, from which the others start. The d⁰ molecules of Cr, Ru and Os were tested too, unless a doubt says otherwise, but are taken as open shells only where all four functionals prefer that by 8 kJ/mol or more, since exact exchange favours it. Other singlet molecules are restricted and untested. r²SCAN has no exact exchange, and usually puts barriers too low. Spin–orbit coupling is left out, but for the levels of free O, OH and halogen atoms, which are from separate first-order PBE0 runs in our DFT code.", "thermal_terms": "Ideal gases at 1 bar, of rigid rotors with unscaled harmonic vibrations, each in one conformer. The entropy of modes under about 100 cm⁻¹ is damped by Grimme's formula. All the methods share these terms.", "rates": "Transition-state theory from the free reactants over each saddle, with Eckart's tunnelling. That is in series with their meeting, as hard spheres 5 Å across, and with the products' parting, by detailed balance with such a meeting (or for a single product, with its falling apart at kT/h). They're forward rates, in the limit of high pressure, with any complex in a steady state. An error of 10 kJ/mol changes one eightfold at 300 °C. The shared entropies' error can be tenfold too, and isn't in the spread."}, "known_errors": ["Against measurements on small molecules, ωB97M-V missed three of our five marks. Its reaction enthalpies are off by 7 kJ/mol on average (8%) in 27 cases with no transition metal, which passed, and by 20 (24%) in 14 with one, which missed. Its 16 rates of abstraction are off threefold on average, which passed. Its 12 other rates are off twentyfold, and their changes between like cases by 106%, which missed. The worst are its only two of transition metals: Ti(NMe2)4 with NH3 is ten million times too slow, for no known reason, and Fe(CO)4 with H2, which changes spin, 20,000 times too fast. Its 20 activation energies are off by 7 kJ/mol (42%), which missed. In that order CCSD(T), which lacks that Ti case, is off by 6%, 16%, elevenfold, eightfold and 21%. Four more cases have no calculated rate. Nearly all the rates are of silanes and germanes, and none is of Mo, W, Ru, Rh or Ir, nor of an exchange between centres, a silylation, an addition to an oxo or a transfer of O.", "In 47 random cases with a rate, most of them small, a separate search from other random starts gave one over ten times higher in 1 (2%), by 300,000 times, and over ten times lower in 2.", "DFT refines only the potential's lowest saddle for a stage, unless that fails. "], "molecules": {"WBr5": {"spin": "doublet", "reacting_bonds": ["W–Br 2.39 Å, order 1.20"], "charges_e": ["W +0.39"], "dipole_D": 1.19, "symmetry_number": 2}, "CH3CH(CH3)OH": {"spin": "singlet", "reacting_bonds": ["H–O 0.96 Å, order 0.98"], "dipole_D": 1.7, "symmetry_number": 1}, "W(CH3CH(CH3)O)Br4": {"spin": "doublet", "reacting_bonds": ["W–O 1.78 Å, order 1.35"], "charges_e": ["W +0.49"], "dipole_D": 5.19, "symmetry_number": 1}, "HBr": {"spin": "singlet", "reacting_bonds": ["H–Br 1.42 Å, order 0.99"], "dipole_D": 0.95, "symmetry_number": 1}}, "reaction_enthalpy_at_298_K_kJ_mol": {"ωB97M-V": -64.4, "PW6B95-D3(BJ)": -48.6, "PBE0-D3(BJ)": -48.5, "r²SCAN-D4": -53.6, "range": "15.9 kJ/mol, 30% of their mean size", "signs": "agree"}, "of_which_zero_point_kJ_mol": -11.2, "reaction_entropy_at_298_K_J_mol_K": -26.5, "ωB97M-V_reaction_free_energy_at_1_bar_kJ_mol": {"100 °C": -53.9, "200 °C": -50.5, "300 °C": -47.0, "400 °C": -43.5}, "paths": [{"whole_spin": "doublet", "tries": 176, "path": "The lowest found. A lower one may exist.", "stages": [{"saddle_between": "the reactants' complex and the products' complex, by descents on the potential, whose saddle is like this one", "imaginary_mode_cm-1": "916i", "enthalpy_over_the_free_reactants_at_298_K_kJ_mol": {"ωB97M-V": -18.0, "PW6B95-D3(BJ)": -11.6, "PBE0-D3(BJ)": -16.6, "r²SCAN-D4": -23.6, "range": "12.0 kJ/mol, 69% of their mean size", "signs": "agree"}, "of_which_zero_point_kJ_mol": -11.5, "entropy_at_298_K_J_mol_K": -189.6, "parting": ["W–Br 2.76 Å, order 0.51", "H–O 1.38 Å, order 0.22"], "forming": ["W–O 1.93 Å, order 0.90", "H–Br 1.57 Å, order 0.68"], "charge_on_the_first_reactants_atoms_e": -0.12, "spin_on_them": 1.0, "structure_Å": "W 0.00 0.00 0.00; Br -0.64 -1.55 -1.82; Br 1.90 -1.36 0.50; Br 0.76 1.60 -1.61; Br -2.44 1.25 -0.24; Br 0.55 1.52 1.85; C -2.96 -2.63 1.14; H -3.14 -3.69 1.34; H -3.64 -2.04 1.77; H -3.20 -2.44 0.08; C -1.52 -2.28 1.44; H -0.85 -2.85 0.77; C -1.10 -2.47 2.88; H -0.06 -2.16 3.03; H -1.19 -3.53 3.16; H -1.75 -1.88 3.55; O -1.32 -0.87 1.11; H -2.30 0.01 0.71"}], "lowest_complexes_found": [{"what": "the reactants' complex", "enthalpy_over_the_free_reactants_at_298_K_kJ_mol": {"ωB97M-V": -86.8, "PW6B95-D3(BJ)": -81.4, "PBE0-D3(BJ)": -78.9, "r²SCAN-D4": -78.7, "range": "8.1 kJ/mol, 10% of their mean size", "signs": "agree"}, "entropy_at_298_K_J_mol_K": -178.1, "parting": ["W–Br 2.47 Å, order 1.02", "H–O 0.97 Å, order 0.91"], "forming": ["W–O 2.22 Å, order 0.38", "H–Br 2.63 Å, order 0.00"], "charge_on_the_first_reactants_atoms_e": -0.23, "spin_on_them": 1.0}]}], "rates": {"°C": [100, 200, 300, 400], "log10_rate_constant_cm3_per_molecule_and_s": {"ωB97M-V": [-13.9, -14.4, -14.6, -14.8], "PW6B95-D3(BJ)": [-14.8, -15.1, -15.2, -15.3], "PBE0-D3(BJ)": [-14.1, -14.5, -14.8, -14.9], "r²SCAN-D4": [-13.1, -13.8, -14.1, -14.4], "range": [1.7, 1.3, 1.1, 0.9]}, "ωB97M-V_log10_chance_per_collision": [-4.4, -4.9, -5.2, -5.4], "ωB97M-V_limited_at_300_°C_by": "a saddle", "ωB97M-V_tunnelling_factor_at_the_highest_saddle": [1.0, 1.0, 1.0, 1.0]}, "doubts": ["An open 5d shell has strong spin–orbit coupling, which is left out, and can move these energies by tens of kJ/mol.", "Some of these results are doubtful; see the notes after them."], "notes_on_the_results": {"doubts": ["Its highest saddle lies below the free reactants in electronic energy, where transition-state theory overstates the rate. No barrier was sought on the way into the complex before it."]}, "run_times": ["search over shapes, conformers and spins, with the learned potential OrbMol-v2, 4 runs (2 to 16 atoms): 14 to 70 s each on 4 vCPUs (AMD EPYC).", "ωB97X-D3(BJ) relaxations and vibrations, and single points in four functionals, in PySCF, 2 runs (6 to 16 atoms): 6,955 to 7,036 s each on 16 vCPUs (AMD EPYC).", "ωB97X-D3(BJ) relaxations and vibrations, and single points in four functionals, in PySCF, 2 runs (2 to 12 atoms): 10 to 201 s each on 4 vCPUs (AMD EPYC).", "search for a reaction's path, with the learned potential OrbMol-v2, 2 runs (18 atoms): 469 to 484 s each on 16 vCPUs (AMD EPYC).", "ωB97X-D3(BJ) saddle search and vibrations, and single points in four functionals, in PySCF (18 atoms): 9,731 s on 16 vCPUs (AMD EPYC).", "ωB97X-D3(BJ) relaxation of a complex, its vibrations, and single points in four functionals, in PySCF (18 atoms): 8,671 s on 16 vCPUs (AMD EPYC)."]}